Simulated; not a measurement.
{"formula": "EuPdPtAl2", "space_group": "P4/nmm", "property": "plasma frequency and Fermi velocity", "method": {"name": "r²SCAN", "program": "The DFT code and BoltzTraP2 26.3.1", "known_error": "In our tests on 28 metals, its plasma frequencies missed the measured ones by 13% in the median and were mostly too high, most of all in the magnets Fe and FeSn, at 1.7 and 2.6 times the measured."}, "notes": ["BoltzTraP2 interpolated the bands from 4425 irreducible k-points. The sums over the Fermi surface are at 300 K, without spin–orbit coupling. The plasma frequency is Drude's, unscreened. All electrons are taken to have one mean free path λ, which isn't calculated. Correlations that make electrons heavier are left out.", "These are the figures of the magnetic order that is given, and can change much with that order.", "The remaining notes are on the crystal's structure and ground state.", "r²SCAN puts Eu's filled 4f levels too high, which narrows the gap of a compound of divalent Eu or closes it, and its volume can be 5% too small.", "r²SCAN can choose the wrong magnetic order in a metal."], "caution": "The crystal's structure or ground state is in some doubt; see the notes after the results.", "structure": {"origin_choice": 2, "cell": {"a": 4.342, "c": 10.193}, "sites": [["Eu", "2c", 0.25, 0.25, 0.2483], ["Pd", "2a", 0.75, 0.25, 0], ["Pt", "2c", 0.25, 0.25, 0.6314], ["Al", "2b", 0.75, 0.25, 0.5], ["Al", "2c", 0.25, 0.25, 0.8772]], "relaxed_in": "r²SCAN", "starting_structure": "a guess, made by putting other elements into another crystal's structure, and relaxing or resizing it with learned potentials"}, "values": {"plasma_frequency_eV": 3.77, "rms_fermi_velocity_1e5_m_per_s": 3.92, "resistivity_times_mean_free_path_1e-16_ohm_m2": 14.9, "lowest_plasma_frequency_eV": 3.06, "highest_plasma_frequency_eV": 4.08, "resistivity_times_mean_free_path_along_best_axis_1e-16_ohm_m2": 12.3, "resistivity_times_mean_free_path_along_worst_axis_1e-16_ohm_m2": 25.7}, "ground_state": {"method": "r²SCAN", "program": "dft", "energy_above_hull_meV_per_atom": 0, "magnetic_order": "antiferromagnetic"}, "notes_on_the_results": {"notes": ["The plasma frequency is 4.08 eV in the ab plane and 3.06 along c, with a root mean square of 3.77. On their own k-mesh, these sums have 0.68 states per eV and atom at the Fermi level.", "The resistivity times λ is 12.3 × 10⁻¹⁶ Ω m² in the ab plane and 25.7 along c, with a harmonic mean of 14.9.", "The remaining notes are on the crystal's structure and ground state.", "In its magnetic order, a distortion strains the crystal by up to 0.8%, which is averaged out in the structure that is given."]}, "run_times": {"this_property": ["r²SCAN single point with band energies, 37 runs (20 atoms, 256 k-points, spin-polarised): from 37 s (bands at 50 k-points) to 5.1 min (bands at 295 k-points) on 16 vCPUs, summing to 55 min.", "BoltzTraP2, band interpolation and Boltzmann transport, 5 runs (20 atoms, 50 bands): from 8 s (50 irreducible k-points) to 33 s (1,694 irreducible k-points) on 4 vCPUs (AMD EPYC), summing to 83 s.", "BoltzTraP2, band interpolation and Boltzmann transport (20 atoms, 50 bands, 4,425 irreducible k-points): 2.3 min on 32 vCPUs (AMD EPYC).", "Together these used 16 vCPU-hours."]}}